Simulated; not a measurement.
{"material": "Fm-3m YSb(100) on P-3m1 Hf₂N₂S(0001)", "family": "metals on semiconductors and insulators", "design": {"substrate": "Hf2N2S", "film": "YSb", "fit": 1}, "method": "One abrupt interface between two stoichiometric slabs in vacuum, at 0 K, with the film strained to the substrate. Indices are on the axes of each space group's standard setting. Each crystal was relaxed beforehand in r²SCAN+rVV10 in VASP. The learned potential PET-MAD ranked its faces and endings, and with D3 chose the arrangement, and but for magnetic metals and some other magnets set the film's thinning and inner displacements and each slab's far face, which DFT holds as they are. r²SCAN+rVV10 in our DFT code (PAW, 480 eV, dipole correction) relaxed up to 6 Å on each side of the interface, and the same atoms of each slab alone, for up to three pairs of endings. The values are those of the pair with the highest work of separation less the cost of its two cuts, which is the potential's less what the bare slabs gain in DFT. Band edges are those of the unstrained bulk crystals in HSE06, plus any spin–orbit shift from r²SCAN in VASP, lined up by the atoms' potentials in each slab's middle, and followed to the interface along any field there.", "check_against_measurements": {"summary": "The barriers were compared with published measurements on 249 pairs, whatever face was measured and with a pair's two barriers related by its measured gap, and were 0.45 eV off for electrons and 0.53 for holes (root mean square), with the largest misses on wide gaps. Their differences between two substrates under one metal beat predicting none, though for electrons only narrowly without the gaps of over 5 eV, but those between two metals on one substrate didn't: they were 0.44 eV off against 0.38, though 70% of those measured at 0.2 eV or more had the right sign. The works were compared with those of 62 pairs, mostly from liquid drops on ceramics or glass and then raised by 28% (the median by which the solid metals' calculated surface energies exceed their liquids' measured surface tensions), and were 0.76 J/m² too high on average, most of all on nitrides, SiC and diamond, and their differences were worse than predicting none (1.04 against 0.54 J/m²). The dipole is unchecked. Where two metals' barriers were calculated to differ by 0.65 eV or more, the measured difference was typically a third of that, so a ranking of metals is the calculation's, and may not hold in real contacts. The 25 electron barriers that were calculated at 0.6 eV or less, with 1.5 eV or more for holes, were 0.5 eV too low on average. About a fifth of the library was added after this comparison: most of its magnets, ordered alloys and semimetals, every crystal of over 24 atoms, and those with Pr, Nd or a noble gas. Eleven electron barriers with those metals, seven of them Cr's, were then 0.77 eV off, or 0.43 without Cr on BN, which was 2.2 eV too low. Three more were stopped unfinished.", "properties": {"electron barrier": {"bar": "missed, with an error in a change of substrate of 0.63 eV, against a bar of 0.40 and 1.31 for predicting no change", "least_change_taken_as_resolved": "0.65 eV"}, "hole barrier": {"bar": "missed, with an error in a change of substrate of 0.80 eV, against a bar of 0.40 and 1.71 for predicting no change", "least_change_taken_as_resolved": "0.8 eV"}}, "failed": {"a barrier's change between two metals on one substrate": "an error of 0.44 eV, against a bar of 0.40 and 0.38 for predicting no change", "work of separation": "an error in a change of 1.04 J/m², against a bar of 0.45 and 0.54 for predicting no change"}}, "known_limit": "Against measurements of liquid metals on crystals with a gap, this method's works of separation did worse than predicting no change. They are those of ideal, clean faces, and can be many times the measured ones, above all on diamond, SiC and nitrides.", "warnings": ["Nothing tests how far the two crystals would react in time, or whether this interface could be grown. Other faces, endings or oxygen contents can give very different values."], "caution": "Some of these results are doubtful; see the notes after them.", "substrate": {"formula": "Hf2N2S", "space_group": "P-3m1", "lattice_lengths_A": [3.571, 3.571, 6.394], "face": "(0001)", "cells_in_the_ending": 1, "outer_planes_before_relaxing": "N, Hf at 0.4 Å, S at 2.3 Å", "on_the_relaxed_bare_face": "each element's outermost atom lies at a depth of 0.0 Å for N, 0.5 Å for Hf and 2.4 Å for S", "hse06_gap_eV": 1.75, "r2scan_rvv10_gap_without_spin_orbit_coupling_eV": 1.18, "spin_orbit_coupling_included": true, "bare_ionisation_energy_eV": 6.06, "bare_electron_affinity_eV": 4.31}, "film": {"formula": "YSb", "space_group": "Fm-3m", "lattice_lengths_A": [6.192, 6.192, 6.192], "face": "(100)", "cells_in_the_ending": 1, "outer_planes_before_relaxing": "YSb, YSb at 3.1 Å", "on_the_relaxed_bare_face": "each element's outermost atom lies at a depth of 0.0 Å for Sb and 0.3 Å for Y", "note": "The lattice lengths are the unstrained crystal's, and the bare levels the strained film's.", "bare_work_function_eV": 4.11}, "fit": "3 cells of YSb(100) on 5 of Hf₂N₂S(0001), with [001] along [1-100], in 55.2 Å² and 124 atoms; the film is strained by −0.1% and −3.9% in the plane and +0.6% along its normal", "values": {"electron_barrier_eV": 0.09, "hole_barrier_eV": 1.66, "work_of_separation_J_per_m2": 0.89, "shortest_distance_across_A": 2.43, "interface_dipole_eV": -0.29}, "standard_errors": {"electron_barrier_eV": 0.2, "hole_barrier_eV": 0.2, "interface_dipole_eV": 0.2}, "definitions": {"electron_barrier_eV": "The substrate's conduction edge less the Fermi level.", "hole_barrier_eV": "The Fermi level less the substrate's valence edge.", "work_of_separation_J_per_m2": "The energy to part the interface into two relaxed slabs, with the film still strained.", "shortest_distance_across_A": "The shortest distance between an atom of the substrate and one of the film.", "interface_dipole_eV": "How far joining raises the film's levels against the substrate's, from where a common vacuum level puts them.", "standard_errors": "Rough allowances for tied endings, a field in a slab, charge in r²SCAN's bands or a semimetal's gap on the k-mesh. They aren't statistical, and leave out the method's own error."}, "search": ["the learned potential PET-MAD, with D3's dispersion, relaxed 32 placings, and has a work of separation of 0.99 J/m² for this one", "Hf₂N₂S ends, before relaxing and in one cell of its face, in N, Hf at 0.4 Å, S at 2.3 Å", "YSb ends, before relaxing and in one cell of its face, in YSb, YSb at 3.1 Å"], "other_endings": [], "bonding": "shortest distance across 2.43 Å (Y–N, the film's atom first); contacts within 1.17 times their covalent radii and 0.7 Å of both atoms' shortest: Y–N 7.2 per nm² at 2.43–2.72 Å, Sb–Hf 3.6 per nm² at 3.02 Å, Y–Hf 1.8 per nm² at 3.27 Å", "structure": {"cell_A": [[0.0, 6.185, 0.0], [-8.927, -3.092, 0.0], [0.0, 0.0, 50.4]], "symbols": "N Hf S Hf N N Hf S Hf N N Hf S Hf N N Hf S Hf N N Hf S Hf N N Hf S Hf N N Hf S Hf N N Hf S Hf N N Hf S Hf N N Hf S Hf N N Hf S Hf N N Hf S Hf N N Hf S Hf N N Hf S Hf N N Hf S Hf N N Hf S Hf N N Hf S Hf N N Hf S Hf N N Hf S Hf N N Hf S Hf N Y Sb Y Sb Y Sb Y Sb Y Sb Y Sb Y Sb Y Sb Y Sb Y Sb Y Sb Y Sb", "substrate_atoms": 100, "positions_from_the_learned_potential_A": [[-7.14, 2.06, 7.15], [-5.36, 1.03, 7.68], [-7.14, 0.0, 9.58], [-7.14, 2.06, 11.46], [-5.36, 1.03, 11.91], [-7.14, 2.06, 13.63], [-5.36, 1.03, 14.08], [-7.14, 0.0, 15.97], [-7.14, 2.06, 17.86], [-5.36, 1.03, 18.31], [-7.14, 2.06, 20.03], [-5.36, 1.03, 20.47], [-7.14, 0.0, 22.36], [-7.14, 2.06, 24.26], [-5.36, 1.03, 24.7], [-7.17, 2.07, 26.42], [-5.36, 1.04, 26.83], [-7.25, 0.01, 28.71], [-7.1, 2.06, 30.53], [-5.36, 1.0, 30.82], [-3.57, 2.06, 7.15], [-1.79, 1.03, 7.68], [-3.57, 0.0, 9.58], [-3.57, 2.06, 11.46], [-1.79, 1.03, 11.91], [-3.57, 2.06, 13.63], [-1.79, 1.03, 14.08], [-3.57, 0.0, 15.97], [-3.57, 2.06, 17.86], [-1.79, 1.03, 18.31], [-3.57, 2.06, 20.03], [-1.79, 1.03, 20.47], [-3.57, 0.0, 22.36], [-3.57, 2.06, 24.26], [-1.79, 1.03, 24.7], [-3.55, 2.07, 26.42], [-1.78, 1.02, 26.86], [-3.46, 0.01, 28.71], [-3.62, 2.05, 30.53], [-1.94, 1.01, 31.41], [-5.36, -1.03, 7.15], [-3.57, 4.12, 7.68], [-5.35, 3.1, 9.58], [-5.36, -1.03, 11.46], [-3.57, 4.12, 11.91], [-5.36, -1.03, 13.63], [-3.57, 4.12, 14.08], [-5.36, 3.09, 15.97], [-5.36, -1.03, 17.86], [-3.57, 4.12, 18.31], [-5.36, -1.03, 20.03], [-3.57, 4.12, 20.47], [-5.36, 3.09, 22.36], [-5.36, -1.03, 24.26], [-3.57, 4.12, 24.7], [-5.36, -1.02, 26.41], [-3.56, 4.13, 26.84], [-5.36, 3.08, 28.62], [-5.36, -1.0, 30.24], [-3.81, 4.11, 31.16], [-0.0, 2.06, 7.15], [-7.14, -2.06, 7.68], [-8.93, -3.09, 9.58], [-0.0, 2.06, 11.46], [-7.14, -2.06, 11.91], [-0.0, 2.06, 13.63], [-7.14, -2.06, 14.08], [0.0, 0.0, 15.97], [-0.0, 2.06, 17.86], [-7.14, -2.06, 18.31], [-0.0, 2.06, 20.03], [-7.14, -2.06, 20.47], [0.0, 0.0, 22.36], [-0.0, 2.06, 24.26], [-7.14, -2.06, 24.7], [-0.02, 2.05, 26.43], [-7.15, -2.06, 26.84], [-0.04, 0.02, 28.94], [-8.87, -1.11, 30.95], [-6.9, -2.08, 31.16], [-1.79, 5.16, 7.15], [-0.0, 4.12, 7.68], [-1.78, 3.1, 9.58], [-1.79, 5.15, 11.46], [-0.0, 4.12, 11.91], [-1.79, 5.15, 13.63], [-0.0, 4.12, 14.08], [-1.79, 3.09, 15.97], [-1.79, 5.15, 17.86], [-0.0, 4.12, 18.31], [-1.79, 5.15, 20.03], [-0.0, 4.12, 20.47], [-1.79, 3.09, 22.36], [-1.79, 5.15, 24.26], [-0.0, 4.12, 24.7], [-1.77, 5.14, 26.43], [-0.0, 4.11, 26.86], [-1.74, 3.11, 28.94], [-1.85, 5.07, 30.95], [-8.77, 1.0, 31.41], [-8.34, -1.82, 42.96], [-8.34, 1.28, 43.25], [-8.34, 1.27, 40.05], [-8.34, -1.82, 39.96], [-8.33, -1.78, 36.92], [-8.34, 1.3, 36.95], [-8.4, 1.19, 33.73], [-8.32, -1.84, 33.89], [-5.36, 1.27, 42.96], [-5.36, -1.82, 43.25], [-5.36, -1.82, 40.05], [-5.36, 1.28, 39.96], [-5.36, 1.28, 36.89], [-5.36, -1.82, 36.84], [-5.36, 4.11, 33.28], [-5.36, 1.13, 33.76], [-2.39, 4.37, 42.96], [-2.39, 1.28, 43.25], [-2.39, 1.27, 40.05], [-2.39, 4.37, 39.96], [-2.39, 4.4, 36.92], [-2.39, 1.3, 36.95], [-2.32, 1.19, 33.73], [-2.4, 4.35, 33.88]], "relaxed_positions_A": [[-7.14, 2.06, 7.15], [-5.36, 1.03, 7.68], [-7.14, 0.0, 9.58], [-7.14, 2.06, 11.46], [-5.36, 1.03, 11.91], [-7.14, 2.06, 13.63], [-5.36, 1.03, 14.08], [-7.14, 0.0, 15.97], [-7.14, 2.06, 17.86], [-5.36, 1.03, 18.31], [-7.14, 2.06, 20.03], [-5.36, 1.03, 20.47], [-7.14, 0.0, 22.36], [-7.14, 2.06, 24.26], [-5.36, 1.03, 24.7], [-7.16, 2.07, 26.42], [-5.36, 1.04, 26.85], [-7.25, 0.0, 28.7], [-7.1, 2.03, 30.59], [-5.35, 0.97, 30.8], [-3.57, 2.06, 7.15], [-1.79, 1.03, 7.68], [-3.57, 0.0, 9.58], [-3.57, 2.06, 11.46], [-1.79, 1.03, 11.91], [-3.57, 2.06, 13.63], [-1.79, 1.03, 14.08], [-3.57, 0.0, 15.97], [-3.57, 2.06, 17.86], [-1.79, 1.03, 18.31], [-3.57, 2.06, 20.03], [-1.79, 1.03, 20.47], [-3.57, 0.0, 22.36], [-3.57, 2.06, 24.26], [-1.79, 1.03, 24.7], [-3.55, 2.07, 26.42], [-1.79, 1.02, 26.87], [-3.47, 0.01, 28.7], [-3.61, 2.03, 30.59], [-1.93, 0.99, 31.42], [-5.36, -1.03, 7.15], [-3.57, 4.12, 7.68], [-5.35, 3.1, 9.58], [-5.36, -1.03, 11.46], [-3.57, 4.12, 11.91], [-5.36, -1.03, 13.63], [-3.57, 4.12, 14.08], [-5.36, 3.09, 15.97], [-5.36, -1.03, 17.86], [-3.57, 4.12, 18.31], [-5.36, -1.03, 20.03], [-3.57, 4.12, 20.47], [-5.36, 3.09, 22.36], [-5.36, -1.03, 24.26], [-3.57, 4.12, 24.7], [-5.36, -1.02, 26.41], [-3.57, 4.13, 26.86], [-5.36, 3.09, 28.63], [-5.36, -1.03, 30.26], [-3.8, 4.1, 31.16], [-0.0, 2.06, 7.15], [-7.14, -2.06, 7.68], [-8.93, -3.09, 9.58], [-0.0, 2.06, 11.46], [-7.14, -2.06, 11.91], [0.0, 2.06, 13.63], [-7.14, -2.06, 14.08], [0.0, 0.0, 15.97], [0.0, 2.06, 17.86], [-7.14, -2.06, 18.31], [0.0, 2.06, 20.03], [-7.14, -2.06, 20.47], [0.0, 0.0, 22.36], [0.0, 2.06, 24.26], [-7.14, -2.06, 24.7], [-0.02, 2.05, 26.43], [-7.15, -2.06, 26.86], [-0.02, 0.0, 28.94], [-8.86, -1.13, 30.99], [-6.91, -2.08, 31.16], [-1.79, 5.16, 7.15], [-0.0, 4.12, 7.68], [-1.78, 3.1, 9.58], [-1.79, 5.15, 11.46], [0.0, 4.12, 11.91], [-1.79, 5.15, 13.63], [0.0, 4.12, 14.08], [-1.79, 3.09, 15.97], [-1.79, 5.15, 17.86], [0.0, 4.12, 18.31], [-1.79, 5.15, 20.03], [0.0, 4.12, 20.47], [-1.79, 3.09, 22.36], [-1.79, 5.15, 24.26], [0.0, 4.12, 24.7], [-1.77, 5.14, 26.43], [0.0, 4.11, 26.87], [-1.77, 3.09, 28.94], [-1.85, 5.06, 30.99], [-8.78, 0.99, 31.42], [-8.34, -1.77, 42.99], [-8.34, 1.32, 43.28], [-8.34, 1.32, 40.08], [-8.34, -1.77, 39.99], [-8.33, -1.76, 36.94], [-8.33, 1.32, 36.95], [-8.39, 1.21, 33.81], [-8.33, -1.83, 33.89], [-5.36, 1.32, 42.99], [-5.36, -1.77, 43.28], [-5.36, -1.77, 40.08], [-5.36, 1.32, 39.99], [-5.36, 1.33, 36.9], [-5.36, -1.77, 36.83], [-5.36, 4.19, 33.38], [-5.36, 1.2, 33.69], [-2.39, 4.41, 42.99], [-2.39, 1.32, 43.28], [-2.39, 1.32, 40.08], [-2.39, 4.42, 39.99], [-2.39, 4.42, 36.94], [-2.39, 1.32, 36.95], [-2.34, 1.21, 33.81], [-2.39, 4.36, 33.88]], "largest_force_eV_per_A": 0.078}, "notes_on_the_results": {"warnings": ["The Fermi level has reached r²SCAN's own conduction band, whose carriers hold it back, so the barriers are less sure. The edges are read just behind the relaxed atoms.", "YSb has few states at its Fermi level, which its faces, strain or doping can therefore move, and it's calculated without spin–orbit coupling."]}, "run_times": ["structure search with the learned potential PET-MAD and D3 (124 atoms): 183 s on 16 vCPUs (AMD EPYC).", "r²SCAN+rVV10 potentials and edges of a bulk crystal in our DFT code (5 atoms): 5 s on 16 vCPUs (AMD EPYC).", "HSE06 band edges of a bulk crystal in our DFT code (5 atoms): 7 s on 16 vCPUs (AMD EPYC).", "r²SCAN+rVV10 relaxation of a slab in our DFT code, 3 runs (24 to 124 atoms): 33 to 338 s each on 16 vCPUs (AMD EPYC).", "r²SCAN+rVV10 single point of a slab in our DFT code, 2 runs (100 to 124 atoms): 477 to 653 s each on 60 vCPUs (AMD EPYC, Intel Xeon).", "r²SCAN+rVV10 single point of a slab in our DFT code (24 atoms): 48 s on 16 vCPUs (AMD EPYC)."]}